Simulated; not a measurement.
{"material": "Pm-3m SrTiO₃(110) on F-43m ScAuSn(110)", "family": "junctions of semiconductors and insulators", "design": {"substrate": "ScAuSn", "film": "SrTiO3", "fit": 1}, "method": "One abrupt interface between two stoichiometric slabs in vacuum, at 0 K, with the film strained to the substrate. Indices are on the axes of each space group's standard setting. Each crystal was relaxed beforehand in r²SCAN+rVV10 in VASP. The learned potential PET-MAD ranked its faces and endings, and with D3 chose the arrangement, and but for magnetic metals and some other magnets set the film's thinning and inner displacements and each slab's far face, which DFT holds as they are. r²SCAN+rVV10 in our DFT code (PAW, 480 eV, dipole correction) relaxed up to 6 Å on each side of the interface, and the same atoms of each slab alone, for up to three pairs of endings. The values are those of the pair with the highest work of separation less the cost of its two cuts, which is the potential's less what the bare slabs gain in DFT. Band edges are those of the unstrained bulk crystals in HSE06, plus any spin–orbit shift from r²SCAN in VASP, lined up by the atoms' potentials in each slab's middle, and followed to the interface along any field there.", "check_against_measurements": {"summary": "The valence offsets were compared with published measurements on 103 pairs, whatever face was measured, and the conduction offsets on 40, many of them derived from measured gaps. They were 0.91 and 0.93 eV off (root mean square). Half of the valence offsets were within 0.38 eV, but 19 missed by over 1 eV, and the worst by 3.9 eV. Sorted afterwards, those with a face that is said to be made neutral by a partly filled plane, or with a warning of a field, did no better than predicting no change, and those with a gap of over 6 eV were about 1.2 eV off. The work and the dipole are unchecked. About a fifth of the library was added after this comparison: most of its magnets, ordered alloys and semimetals, every crystal of over 24 atoms, and those with Pr, Nd or a noble gas.", "properties": {"valence offset": {"bar": "missed, with a mean error in a change of 0.92 eV, against a bar of 0.35 and 1.76 for predicting no change", "least_change_taken_as_resolved": "0.95 eV"}, "conduction offset": {"bar": "missed, with a mean error in a change of 0.70 eV, against a bar of 0.35 and 1.42 for predicting no change", "least_change_taken_as_resolved": "0.95 eV"}}}, "known_limit": "Our DFT code often warns that a k-mesh, which is shifted off Γ, lacks the crystal's symmetry. For 107 bulk crystals with that warning, the HSE06 gaps were within 0.1 eV of VASP's. Its effect on the slabs is untested.", "warnings": ["Nothing tests how far the two crystals would react in time, or whether this interface could be grown. Other faces, endings or oxygen contents can give very different values."], "caution": "Some of these results are doubtful; see the notes after them.", "substrate": {"formula": "ScAuSn", "space_group": "F-43m", "lattice_lengths_A": [6.45, 6.45, 6.45], "face": "(110)", "cells_in_the_ending": 1, "outer_planes_before_relaxing": "ScAuSn, ScAuSn at 2.3 Å", "on_the_relaxed_bare_face": "each element's outermost atom lies at a depth of 0.0 Å for Sn, 0.3 Å for Sc and 0.3 Å for Au", "hse06_gap_eV": 0.16, "r2scan_rvv10_gap_without_spin_orbit_coupling_eV": 0.22, "spin_orbit_coupling_included": true, "bare_ionisation_energy_eV": 4.17, "bare_electron_affinity_eV": 4.01}, "film": {"formula": "SrTiO3", "space_group": "Pm-3m", "lattice_lengths_A": [3.902, 3.902, 3.902], "face": "(110)", "cells_in_the_ending": 1, "outer_planes_before_relaxing": "O, SrTiO at 1.4 Å, O₂ at 2.8 Å (the cut goes through a plane of O₂, and leaves it partly filled, with O)", "on_the_relaxed_bare_face": "each element's outermost atom lies at a depth of 0.0 Å for O, 1.0 Å for Ti and 1.2 Å for Sr", "note": "The lattice lengths are the unstrained crystal's, and the bare levels the strained film's.", "hse06_gap_eV": 3.34, "r2scan_rvv10_gap_without_spin_orbit_coupling_eV": 2.27, "spin_orbit_coupling_included": true, "bare_ionisation_energy_eV": 7.7, "bare_electron_affinity_eV": 4.36}, "fit": "3 cells of SrTiO₃(110) on 2 of ScAuSn(110), with [1-11] along [001], in 58.8 Å² and 165 atoms; the film is strained by −4.6% and −4.6% in the plane and +3.1% along its normal", "values": {"valence_offset_eV": -3.39, "conduction_offset_eV": -0.21, "work_of_separation_J_per_m2": 1.59, "shortest_distance_across_A": 1.94, "interface_dipole_eV": 0.14, "alignment": "a broken gap (type III), with the lower conduction edge in SrTiO₃ and the higher valence edge in ScAuSn"}, "standard_errors": {"valence_offset_eV": 0.2, "conduction_offset_eV": 0.2, "interface_dipole_eV": 0.2}, "definitions": {"valence_offset_eV": "The film's valence edge less the substrate's.", "conduction_offset_eV": "The film's conduction edge less the substrate's.", "work_of_separation_J_per_m2": "The energy to part the interface into two relaxed slabs, with the film still strained.", "shortest_distance_across_A": "The shortest distance between an atom of the substrate and one of the film.", "interface_dipole_eV": "How far joining raises the film's levels against the substrate's, from where a common vacuum level puts them.", "standard_errors": "Rough allowances for tied endings, a field in a slab, charge in r²SCAN's bands or a semimetal's gap on the k-mesh. They aren't statistical, and leave out the method's own error."}, "search": ["the learned potential PET-MAD, with D3's dispersion, relaxed 32 placings, and has a work of separation of 1.66 J/m² for this one", "ScAuSn ends, before relaxing and in one cell of its face, in ScAuSn, ScAuSn at 2.3 Å", "SrTiO₃ ends, before relaxing and in one cell of its face, in O, SrTiO at 1.4 Å, O₂ at 2.8 Å (the cut goes through a plane of O₂, and leaves it partly filled, with O)"], "other_endings": [], "bonding": "shortest distance across 1.94 Å (O–Sc, the film's atom first); contacts within 1.17 times their covalent radii and 0.7 Å of both atoms' shortest: O–Sc 6.8 per nm² at 1.94–2.19 Å, O–Au 1.7 per nm² at 2.34 Å, Ti–Sn 3.4 per nm² at 3.02–3.37 Å, Sr–Sn 3.4 per nm² at 3.47–3.64 Å", "structure": {"cell_A": [[0.0, 6.45, 0.0], [-9.121, 0.0, 0.0], [0.0, 0.0, 56.0]], "symbols": "Sc Au Sn Sc Au Sn Sc Au Sn Sc Au Sn Sc Au Sn Sc Au Sn Sc Au Sn Sc Au Sn Sc Au Sn Sc Au Sn Sc Au Sn Sc Au Sn Sc Au Sn Sc Au Sn Sc Au Sn Sc Au Sn Sc Au Sn Sc Au Sn Sc Au Sn Sc Au Sn O Sr Ti O O O Sr Ti O O O Sr Ti O O O Sr Ti O O O Sr Ti O O O Sr Ti O O O Sr Ti O O O Sr Ti O O O Sr Ti O O O Sr Ti O O O Sr Ti O O O Sr Ti O O O Sr Ti O O O Sr Ti O O O Sr Ti O O O Sr Ti O O O Sr Ti O O O Sr Ti O O O Sr Ti O O O Sr Ti O O O Sr Ti O O", "substrate_atoms": 60, "positions_from_the_learned_potential_A": [[-2.28, 3.28, 7.43], [-4.56, 4.96, 7.38], [-2.29, 0.13, 7.1], [-4.56, 0.0, 9.59], [-2.28, 1.58, 9.62], [-4.56, 3.2, 9.6], [-2.28, 3.22, 11.89], [-4.56, 4.84, 11.89], [-2.28, 0.0, 11.89], [-0.0, 0.0, 14.17], [-2.28, 1.61, 14.17], [-4.56, 3.22, 14.17], [-2.28, 3.22, 16.45], [-0.0, 4.84, 16.45], [-2.28, 0.0, 16.45], [-4.56, 0.0, 18.73], [-2.28, 1.61, 18.73], [-0.0, 3.22, 18.73], [-2.28, 3.22, 21.01], [-4.56, 4.84, 21.01], [-2.28, 0.0, 21.01], [-4.56, 0.0, 23.29], [-2.28, 1.61, 23.29], [-4.56, 3.22, 23.29], [-2.3, 3.19, 25.62], [-4.53, 4.88, 25.62], [-2.31, 6.44, 25.59], [-4.93, 6.25, 28.37], [-2.29, 1.55, 27.86], [-4.51, 3.21, 27.81], [-6.84, 3.28, 7.43], [-0.0, 4.96, 7.38], [-6.85, 0.13, 7.1], [-9.12, 0.0, 9.59], [-6.84, 1.58, 9.62], [-0.0, 3.2, 9.6], [-6.84, 3.22, 11.89], [0.0, 4.84, 11.89], [-6.84, 0.0, 11.89], [-4.56, 0.0, 14.17], [-6.84, 1.61, 14.17], [0.0, 3.22, 14.17], [-6.84, 3.22, 16.45], [-4.56, 4.84, 16.45], [-6.84, 0.0, 16.45], [0.0, 0.0, 18.73], [-6.84, 1.61, 18.73], [-4.56, 3.22, 18.73], [-6.84, 3.22, 21.01], [0.0, 4.84, 21.01], [-6.84, 0.0, 21.01], [0.0, 0.0, 23.29], [-6.84, 1.61, 23.29], [0.0, 3.22, 23.29], [-6.83, 3.37, 25.42], [-0.04, 4.83, 25.56], [-6.8, 0.02, 25.57], [-8.98, 0.05, 27.71], [-6.93, 1.97, 27.53], [-0.17, 3.26, 27.98], [-6.13, 1.71, 48.9], [-7.07, 3.62, 47.71], [-6.96, 0.55, 47.91], [-5.7, 5.54, 48.15], [-7.89, 5.67, 46.43], [-6.41, 1.32, 46.33], [-5.57, 5.73, 44.92], [-8.59, 4.69, 44.99], [-7.13, 3.53, 44.99], [-6.35, 1.41, 43.55], [-7.87, 5.71, 43.55], [-7.11, 3.56, 42.13], [-7.11, 0.33, 42.13], [-5.59, 5.71, 42.13], [-7.87, 5.71, 40.71], [-6.35, 1.41, 40.71], [-5.59, 5.71, 39.28], [-8.63, 4.63, 39.28], [-7.11, 3.56, 39.28], [-6.35, 1.41, 37.86], [-7.87, 5.71, 37.86], [-7.11, 3.56, 36.44], [-7.11, 0.33, 36.44], [-5.59, 5.71, 36.44], [-7.89, 5.71, 34.98], [-6.32, 1.39, 35.01], [-5.61, 5.69, 33.66], [-8.6, 4.65, 33.59], [-7.16, 3.48, 33.58], [-6.29, 1.28, 32.2], [-7.75, 5.63, 32.14], [-7.07, 3.43, 30.67], [-7.14, 0.22, 30.63], [-5.71, 5.35, 30.21], [-5.99, 1.23, 29.54], [-0.05, 3.86, 48.9], [-0.99, 5.77, 47.71], [-0.87, 2.7, 47.91], [-8.74, 1.24, 48.15], [-1.81, 1.37, 46.43], [-0.33, 3.47, 46.33], [-8.61, 1.43, 44.92], [-2.51, 0.39, 44.99], [-1.05, 5.68, 44.99], [-0.27, 3.56, 43.55], [-1.79, 1.41, 43.55], [-1.03, 5.71, 42.13], [-1.03, 2.48, 42.13], [-8.63, 1.41, 42.13], [-1.79, 1.41, 40.71], [-0.27, 3.56, 40.71], [-8.63, 1.41, 39.28], [-2.55, 0.33, 39.28], [-1.03, 5.71, 39.28], [-0.27, 3.56, 37.86], [-1.79, 1.41, 37.86], [-1.03, 5.71, 36.44], [-1.03, 2.48, 36.44], [-8.63, 1.41, 36.44], [-1.74, 1.39, 34.98], [-0.31, 3.57, 34.95], [-8.6, 1.39, 33.59], [-2.55, 0.34, 33.66], [-1.03, 5.71, 33.43], [-0.25, 3.61, 32.03], [-1.8, 1.39, 32.07], [-1.07, 5.71, 30.83], [-1.02, 2.5, 30.83], [-8.62, 1.42, 30.75], [-8.21, 5.77, 29.33], [-3.09, 6.01, 48.9], [-4.03, 1.47, 47.71], [-3.92, 4.85, 47.91], [-2.66, 3.39, 48.15], [-4.85, 3.52, 46.43], [-3.37, 5.62, 46.33], [-2.53, 3.58, 44.92], [-5.55, 2.54, 44.99], [-4.09, 1.38, 44.99], [-3.31, 5.71, 43.55], [-4.83, 3.56, 43.55], [-4.07, 1.41, 42.13], [-4.07, 4.63, 42.13], [-2.55, 3.56, 42.13], [-4.83, 3.56, 40.71], [-3.31, 5.71, 40.71], [-2.55, 3.56, 39.28], [-5.59, 2.48, 39.28], [-4.07, 1.41, 39.28], [-3.31, 5.71, 37.86], [-4.83, 3.56, 37.86], [-4.07, 1.41, 36.44], [-4.07, 4.63, 36.44], [-2.55, 3.56, 36.44], [-4.83, 3.59, 34.98], [-3.27, 5.72, 35.01], [-2.57, 3.58, 33.68], [-5.62, 2.46, 33.57], [-4.0, 1.49, 33.59], [-3.45, 5.73, 32.22], [-4.91, 3.59, 32.08], [-4.05, 1.52, 30.99], [-4.03, 4.73, 30.77], [-2.55, 3.59, 30.67], [-3.33, 6.09, 29.54]], "relaxed_positions_A": [[-2.28, 3.28, 7.43], [-4.56, 4.96, 7.38], [-2.29, 0.13, 7.1], [-4.56, 0.0, 9.59], [-2.28, 1.58, 9.62], [-4.56, 3.2, 9.6], [-2.28, 3.22, 11.89], [-4.56, 4.84, 11.89], [-2.28, 0.0, 11.89], [0.0, 0.0, 14.17], [-2.28, 1.61, 14.17], [-4.56, 3.22, 14.17], [-2.28, 3.22, 16.45], [0.0, 4.84, 16.45], [-2.28, 0.0, 16.45], [-4.56, 0.0, 18.73], [-2.28, 1.61, 18.73], [0.0, 3.22, 18.73], [-2.28, 3.22, 21.01], [-4.56, 4.84, 21.01], [-2.28, 0.0, 21.01], [-4.56, 0.0, 23.29], [-2.28, 1.61, 23.29], [-4.56, 3.22, 23.29], [-2.3, 3.17, 25.65], [-4.55, 4.86, 25.58], [-2.33, 6.42, 25.57], [-4.9, 6.29, 28.35], [-2.32, 1.51, 27.86], [-4.53, 3.22, 27.81], [-6.84, 3.28, 7.43], [-0.0, 4.96, 7.38], [-6.85, 0.13, 7.1], [-9.12, 0.0, 9.59], [-6.84, 1.58, 9.62], [-0.0, 3.2, 9.6], [-6.84, 3.22, 11.89], [0.0, 4.84, 11.89], [-6.84, 0.0, 11.89], [-4.56, 0.0, 14.17], [-6.84, 1.61, 14.17], [0.0, 3.22, 14.17], [-6.84, 3.22, 16.45], [-4.56, 4.84, 16.45], [-6.84, 0.0, 16.45], [0.0, 0.0, 18.73], [-6.84, 1.61, 18.73], [-4.56, 3.22, 18.73], [-6.84, 3.22, 21.01], [0.0, 4.84, 21.01], [-6.84, 0.0, 21.01], [0.0, 0.0, 23.29], [-6.84, 1.61, 23.29], [0.0, 3.22, 23.29], [-6.86, 3.33, 25.47], [-0.05, 4.83, 25.56], [-6.79, 0.01, 25.56], [-8.98, 0.05, 27.73], [-6.94, 1.92, 27.56], [-0.16, 3.24, 28.01], [-6.11, 1.72, 48.92], [-7.05, 3.63, 47.73], [-6.94, 0.56, 47.93], [-5.68, 5.55, 48.17], [-7.87, 5.68, 46.45], [-6.39, 1.33, 46.35], [-5.55, 5.74, 44.94], [-8.57, 4.7, 45.01], [-7.11, 3.54, 45.01], [-6.33, 1.42, 43.57], [-7.85, 5.72, 43.57], [-7.09, 3.57, 42.15], [-7.09, 0.34, 42.15], [-5.57, 5.72, 42.15], [-7.85, 5.72, 40.73], [-6.33, 1.42, 40.73], [-5.57, 5.72, 39.3], [-8.61, 4.64, 39.3], [-7.09, 3.57, 39.3], [-6.33, 1.42, 37.88], [-7.85, 5.72, 37.88], [-7.09, 3.57, 36.46], [-7.09, 0.34, 36.46], [-5.57, 5.72, 36.46], [-7.87, 5.72, 34.99], [-6.29, 1.41, 35.03], [-5.59, 5.7, 33.67], [-8.58, 4.66, 33.61], [-7.14, 3.49, 33.59], [-6.28, 1.29, 32.22], [-7.72, 5.63, 32.15], [-7.07, 3.45, 30.68], [-7.12, 0.23, 30.64], [-5.69, 5.37, 30.18], [-5.97, 1.26, 29.59], [-0.03, 3.87, 48.92], [-0.97, 5.78, 47.73], [-0.86, 2.71, 47.93], [-8.72, 1.25, 48.17], [-1.79, 1.38, 46.45], [-0.31, 3.48, 46.35], [-8.59, 1.44, 44.94], [-2.49, 0.4, 45.01], [-1.03, 5.69, 45.01], [-0.25, 3.57, 43.57], [-1.77, 1.42, 43.57], [-1.01, 5.72, 42.15], [-1.01, 2.49, 42.15], [-8.61, 1.42, 42.15], [-1.77, 1.42, 40.73], [-0.25, 3.57, 40.73], [-8.61, 1.42, 39.3], [-2.53, 0.34, 39.3], [-1.01, 5.72, 39.3], [-0.25, 3.57, 37.88], [-1.77, 1.42, 37.88], [-1.01, 5.72, 36.46], [-1.01, 2.49, 36.46], [-8.61, 1.42, 36.46], [-1.72, 1.4, 34.99], [-0.29, 3.58, 34.97], [-8.58, 1.4, 33.58], [-2.53, 0.35, 33.67], [-1.02, 5.72, 33.43], [-0.24, 3.61, 32.05], [-1.79, 1.4, 32.07], [-1.06, 5.72, 30.85], [-1.0, 2.52, 30.83], [-8.61, 1.43, 30.77], [-8.22, 5.77, 29.36], [-3.07, 6.02, 48.92], [-4.01, 1.48, 47.73], [-3.9, 4.86, 47.93], [-2.64, 3.4, 48.17], [-4.83, 3.53, 46.45], [-3.35, 5.63, 46.35], [-2.51, 3.59, 44.94], [-5.53, 2.55, 45.01], [-4.07, 1.39, 45.01], [-3.29, 5.72, 43.57], [-4.81, 3.57, 43.57], [-4.05, 1.42, 42.15], [-4.05, 4.64, 42.15], [-2.53, 3.57, 42.15], [-4.81, 3.57, 40.73], [-3.29, 5.72, 40.73], [-2.53, 3.57, 39.3], [-5.57, 2.49, 39.3], [-4.05, 1.42, 39.3], [-3.29, 5.72, 37.88], [-4.81, 3.57, 37.88], [-4.05, 1.42, 36.46], [-4.05, 4.64, 36.46], [-2.53, 3.57, 36.46], [-4.81, 3.6, 34.99], [-3.25, 5.73, 35.03], [-2.55, 3.59, 33.67], [-5.6, 2.46, 33.59], [-3.99, 1.5, 33.59], [-3.44, 5.74, 32.22], [-4.9, 3.61, 32.06], [-4.04, 1.53, 31.0], [-4.02, 4.75, 30.77], [-2.54, 3.6, 30.67], [-3.3, 6.11, 29.52]], "largest_force_eV_per_A": 0.023}, "notes_on_the_results": {"warnings": ["The slab of SrTiO₃ carries a field, by which its levels are put 0.35 eV lower at the interface than in its middle. The values are less sure for that.", "In the slab of SrTiO₃, the elements' potentials have shifted from the bulk's by amounts that differ by 0.48 eV, and their mean places its edges.", "SrTiO₃'s bare levels, and so the dipole, are those of its partly filled plane, and may be far from a real surface's. So may the line-up, where the crystals hardly bond.", "In r²SCAN's narrower gaps the two crystals' bands overlap, so charge that passes between them may make the offsets too small.", "The joined cell has rearranged, moving an atom of O in SrTiO₃ by 2.5 Å, and another search could end elsewhere."]}, "run_times": ["structure search with the learned potential PET-MAD and D3 (165 atoms): 362 s on 16 vCPUs (AMD EPYC).", "r²SCAN+rVV10 potentials and edges of a bulk crystal in our DFT code, 2 runs (3 to 5 atoms): 4 s each on 16 vCPUs (AMD EPYC).", "HSE06 band edges of a bulk crystal in our DFT code, 2 runs (3 to 5 atoms): 5 to 10 s each on 16 vCPUs (AMD EPYC, Intel Xeon).", "r²SCAN+rVV10 relaxation of a slab in our DFT code, 3 runs (60 to 165 atoms): 144 to 627 s each on 16 vCPUs (AMD EPYC, Intel Xeon).", "r²SCAN+rVV10 single point of a slab in our DFT code, 3 runs (60 to 165 atoms): 24 to 185 s each on 16 vCPUs (AMD EPYC)."]}